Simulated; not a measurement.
{"series": "Pairs of a vacancy of La with a defect on a site of O in hexagonal La2O3, at the charge -3", "what_changes": "the partner", "about": "These values are gathered from the members' own records, and the series may have further members that aren't given here. A pair of members is compared in the methods that have both. The methods disagree on it if two put it in opposite orders, each by more than any stated margin, and it's otherwise too close to tell if one is within that margin. Signs are counted likewise. A percentage is null where the mean size is within the margin. Agreement between methods doesn't show that they're right.", "quantities": [{"quantity": "the relaxation volume with the Fermi level tied to the valence band's edge, in Å³", "methods_and_checks": ["Plane-wave PAW DFT, from supercells' stresses, with each method on its own lattice. Against measurements, and as a share of their mean size, HSE06 missed the volumes of 12 dopants in Si, Ge, GaAs and diamond by 20% on average, the pressure shifts of 16 levels in Si, Ge, GaAs and InP by 19%, and the traceless dipoles of 6 defects in Si and diamond by 26%, with every clear sign right. Most of those levels' shifts are largely the band's own. No other host was checked, and so no oxide or nitride."], "members": [{"member": "F on a site of O", "note": "This volume probably depends on the supercell.", "HSE06": 11.0, "DD-r²SCAN": 8.8, "r²SCAN": 8.1}, {"member": "a vacancy of O", "note": "In the search this pair lay above its separated parts at every Fermi level, so it isn't bound, and would last only while they can't move.", "HSE06": 18.2, "DD-r²SCAN": 16.2, "r²SCAN": 14.8}], "agreement": {"margin": 0.7, "all methods": {"on_each_member's_sign": {"agree": 2, "disagree": 0}, "on_each_pair's_order": {"agree": 1, "disagree": 0}}, "DD-r²SCAN against HSE06": {"on_each_member's_sign": {"agree": 2, "disagree": 0}, "on_each_pair's_order": {"agree": 1, "disagree": 0}, "mean_difference": -2.1, "mean_absolute_difference_as_percent_of_the_mean_size": 14.4, "mean_absolute_difference_in_changes_between_members_as_percent_of_their_mean_size": 2.8}, "r²SCAN against HSE06": {"on_each_member's_sign": {"agree": 2, "disagree": 0}, "on_each_pair's_order": {"agree": 1, "disagree": 0}, "mean_difference": -3.15, "mean_absolute_difference_as_percent_of_the_mean_size": 21.6, "mean_absolute_difference_in_changes_between_members_as_percent_of_their_mean_size": 6.9}}}]}